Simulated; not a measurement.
{"film": "amorphous In–Zn oxide (In:Zn = 5:1)", "defect": "one H in an oxygen vacancy", "series": "Single H atoms in oxygen vacancies in amorphous In–Zn oxide (In:Zn = 5:1), from site to site", "method": "Plane-wave PAW DFT in our DFT code, at the one k-point (¼, ¼, ¼) and at the film's own fixed lattice. r²SCAN found the structures, with the middle of a smooth cutoff at 330 eV in the searches and then at 540 eV. HSE06, DD-PBE0 and HISS are single points at those structures, at 510 eV. DD-PBE0 has 1/ε∞ = 0.244 of exact exchange, by the film's calculated ε∞, and HISS is a double range-separated hybrid. An even number of electrons was relaxed without spin, and then tested for a lower magnetic state in r²SCAN, but in the hybrids only at saddles with a narrow gap. \"HSE06, relaxed\" is no single point, but has each structure converged again in HSE06. At each charge DFT relaxed starting structures about the site, and for a full shell that stayed there a learned potential proposed more. The lowest form at the site was taken, which needn't be the lowest in the cell. Where hops were searched, it then settled, step by step, into any lower minimum that it reaches with its electrons kept, either over less than 0.2 eV or, if that minimum is no hop away, by a way no higher than its lowest hop. Values are for the settled form unless they say otherwise. Only forms with the H on metal were searched, and a hydroxyl beside trapped electrons may lie lower. Further electrons count as the defect's if a metal within 4.2 Å of the H has a good share of them, so their trap may be a new bond beside it. Some starts at −1 moved metals or an O by 1 to 3 Å to make room for one, and how fast such a form arises is unknown. The learned potential followed up only the first round of those starts, and only where that gave a new or lower form. A hop moves an O or H by over 1.5 Å to another site, or changes what an H is bonded to. It keeps any trapped electrons at every minimum and saddle on its way, and in r²SCAN has a barrier back of at least 0.15 eV. Its barrier is r²SCAN's highest saddle over the start, with no zero-point energy or correction for images. Where it has several, those within 0.1 eV of that one were tested too, and some lower ones, as where its prefactor is large. Its rate adds the waiting time over any of them that lengthens the wait by a quarter or more in some method. An untested one may still be the slowest. A rate is along that one way, and counts no time in any minimum but the start. A hop's end may fall further. A single hop may be undone, so these aren't the activation energies of diffusion. Climbing-image nudged elastic bands (NEBs) ran towards the likeliest neighbouring minima. A saddle was sought at each hump, and any that converged was relaxed down both sides, until saddles, or NEBs with no hump, joined the two ends, or a few rounds had run. The lowest hops found are given, with each sort of end in turn. Rates are from harmonic transition-state theory with quantum modes and no thermal expansion, times Skodje and Truhlar's tunnelling factor for a parabolic barrier. A prefactor is one saddle's rate divided by exp(−barrier/kT), so it includes the zero-point energy, which the barrier leaves out. Every method's rate has r²SCAN's prefactor, in which any other mode within 15 cm⁻¹ of zero counts as 15. The modes are the whole cell's, at the lower cutoff. Structures and charges are r²SCAN's. In, Ga and Zn count as bonded to O within 2.65, 2.35 and 2.5 Å, and to H within 2.45, 2.2 and 2.25. A bond to O is broken or made if it passes that by 0.15 Å on both sides. Coordinates are in Å from the O, the vacant site, the H or the middle of two H.", "film's_making": "The film is modelled by 7 cubic, periodic and stoichiometric cells of 174 atoms, with no surface and no hydrogen of their own. A learned potential cooled each from a melt, at 30 K/ps from 1,900 to 700 K, at no pressure. Most compositions were cooled more slowly, but those like this one then tend to crystallise. 1 more of this film's cells was dropped for beginning to crystallise. r²SCAN relaxed the cells to zero pressure, though a cube keeps a shear stress of about 1 GPa, and aged them: it put a vacancy (neutral, and +2) or a proton at each O, or a hydride beside each metal atom, relaxed, undid that and relaxed again, and kept any form that was over 0.04 eV lower with no O–O or metal–metal bond. A wider search can still find lower ones. A sputtered or ALD film isn't made so, and its structure may differ.", "known_errors": "At 34 sites r²SCAN's search was repeated with twice the effort and another seed. Of their 50 lowest barriers, 37 stayed within 0.05 eV. The rest moved by a median of 24%, and three several-fold, mostly as the defect began in another form. At the full cutoff and with opposite finite differences, 12 hops' r²SCAN prefactors moved by 0.08 of a decade (root mean square; 20%), but the harmonic approximation itself wasn't tested. Converged again in cells eight times as large, in r²SCAN at the lower cutoff, 61 barriers moved by 0.10 eV (root mean square; 12% of their mean), and most where the defect rearranges the film widely. Nine more had saddles whose filled level lay over r²SCAN's conduction edge or within 0.3 eV of it, and at least four of those ionised. Even with their electrons kept at the defect, the nine fell by 25% on average (17% in HSE06 at those structures), and two by over 75%. At the same structures, 31 r²SCAN barriers differed in VASP by 0.05 eV (root mean square; 6%). Against the RPA at the same structures, 36 barriers of defects with H were on average 12% lower in r²SCAN, and 7 to 8% in HSE06 and DD-PBE0, while HISS's scattered by 12%. For 24 of bare vacancies, the root mean square difference was 5% in HSE06 and DD-PBE0, 10% in r²SCAN and 14% in HISS.", "lab_check": "We found no measured barrier or rate that is known to be this defect's, so these values are unchecked. Models of films' anneals and transistors' drift that were built on like calculations have missed their tests against measurements.", "cell": {"atoms": "In60 Zn12 O102", "side_Å": 13.24, "film's_density_g/cm³": 6.63}, "site": "cell 6, site 133 (In3Zn), an O that was chosen at random, apart from its cell's others", "charges": [{"charge": "+1", "start": {"vacant_O_site_in_the_perfect_film": {"its_metals_(and_how_many_O_each_has)": "Zn at 2.02 Å (5 O), In at 2.11 Å (5 O), In at 2.18 Å (6 O), In at 2.19 Å (6 O)", "Bader_charge_e": -1.27, "electron's_potential_energy_over_the_mean_at_O_eV": -0.12}, "hydrogen_is": "H on metal", "hydrogen": [{"nearest_O_Å": 2.434, "its_metals": "Zn at 1.89 Å (4 O), In at 1.94 Å (5 O), In at 2.06 Å (6 O), In at 2.26 Å (5 O)", "Bader_charge_e": -0.5}]}, "search": "48 relaxations at neighbouring places, 17 NEBs and 23 saddles", "ionising": "It can give electrons to the conduction band, as it becomes a hydroxyl. In r²SCAN the lowest such way found has its top 1.26 eV over the start. That is only an upper bound, and has no rate, since the band lies well over its true edge at this k-point.", "hops": [{"hop": "H moves among the metals", "saddles_on_the_way": 3, "H_moves_Å": [3.87], "film's_change": {"furthest_move": "Zn by 0.92 Å", "move_over_0.5_Å": "2 Zn and 1 O", "bonds_broken": "1 In–O and 2 Zn–O", "bonds_made": "1 In–O and 1 Zn–O"}, "saddle": {"its_unstable_mode_moves_most": "H", "hydrogen": [{"nearest_O_Å": 2.523, "its_metals": "Zn at 1.59 Å (3 O), In at 2.17 Å (5 O)", "Bader_charge_e": -0.41}], "atoms_within_3.5_Å_of_the_moving_H_xyz": "H 0.00 0.00 0.00; Zn 1.56 -0.25 0.14; In -1.82 -0.32 1.13; O -1.07 -2.16 0.75; O 2.11 0.66 -1.60; O -2.28 1.56 0.50; In -0.18 -2.74 -1.04; O 2.30 0.60 1.80; O -0.64 0.16 2.99; O 0.90 -1.77 -2.59; Zn -1.17 3.05 0.14; O -0.77 0.78 -3.10; O 2.82 -1.67 0.75; O -0.32 3.05 -1.59", "imaginary_wavenumber_cm⁻¹": 44}, "end": {"hydrogen_is": "H on metal", "hydrogen": [{"nearest_O_Å": 2.48, "its_metals": "Zn at 1.72 Å (3 O), Zn at 1.85 Å (4 O), In at 2.20 Å (4 O)", "Bader_charge_e": -0.48}]}, "end_over_the_start_eV": {"r²SCAN": 0.57, "HSE06": 0.67, "DD-PBE0": 0.67, "HISS": 0.75}, "barrier_eV": {"r²SCAN": 1.1, "HSE06": 1.15, "DD-PBE0": 1.15, "HISS": 1.15, "HSE06, relaxed": 1.15}, "barrier's_range_across_methods": {"eV": 0.05, "percent_of_their_mean": 5}, "zero-point_change_eV": 0.0, "rates": {"100 °C": {"prefactor_THz": 11.0, "log10_of_the_rate_per_second": {"r²SCAN": -1.8, "HSE06": -2.5, "DD-PBE0": -2.4, "HISS": -2.4, "HSE06, relaxed": -2.5}, "range_in_decades": 0.7, "H's_rate_over_D's": 1.1}, "250 °C": {"prefactor_THz": 12.0, "log10_of_the_rate_per_second": {"r²SCAN": 2.5, "HSE06": 2.0, "DD-PBE0": 2.0, "HISS": 2.0, "HSE06, relaxed": 2.0}, "range_in_decades": 0.5, "H's_rate_over_D's": 1.1}, "400 °C": {"prefactor_THz": 13.0, "log10_of_the_rate_per_second": {"r²SCAN": 4.9, "HSE06": 4.5, "DD-PBE0": 4.5, "HISS": 4.5, "HSE06, relaxed": 4.5}, "range_in_decades": 0.4, "H's_rate_over_D's": 1.0}}, "notes": ["At the end, relaxing in HSE06 led to another structure, with a move of 0.8 Å, so that has no value."]}, {"hop": "from H on metal to a hydroxyl", "saddles_on_the_way": 2, "H_moves_Å": [3.0], "film's_change": {"furthest_move": "O by 0.98 Å", "move_over_0.5_Å": "1 O and 1 Zn", "bonds_broken": "2 In–O and 1 Zn–O", "bonds_made": "1 In–O and 1 Zn–O"}, "saddle": {"its_unstable_mode_moves_most": "H", "hydrogen": [{"nearest_O_Å": 1.502, "its_metals": "In at 1.83 Å (4 O), In at 1.95 Å (5 O)", "Bader_charge_e": -0.13}], "atoms_within_3.5_Å_of_the_moving_H_xyz": "H 0.00 0.00 0.00; O -1.25 -0.60 0.58; In 1.79 0.24 -0.30; In -1.27 0.92 -1.17; Zn -1.13 0.76 2.00; O 1.33 -1.97 -0.81; In 0.12 -2.31 1.07; O -1.28 2.27 0.54; O 1.92 1.84 1.03; O -1.09 -0.66 -2.61; O 1.54 -1.20 2.20; Zn 0.51 3.17 0.25; In 0.38 -2.07 -2.73", "imaginary_wavenumber_cm⁻¹": 850}, "end": {"hydrogen_is": "a hydroxyl", "hydrogen": [{"nearest_O_Å": 0.969, "next_O_Å": 2.24, "between_those_O_Å": 3.2, "nearest_O's_metals": "Zn at 2.06 Å (4 O), In at 2.23 Å (6 O), In at 2.55 Å (6 O)", "Bader_charge_e": 0.54}], "trapped_electrons": {"of_the_highest_filled_level": "In with 4 O has 14% (and gains 0.51 e), In with 4 O has 13% (and gains 0.47 e)", "closest_of_those_metals": "In–In at 3.01 Å, against 3.25 in the perfect film"}}, "end_over_the_start_eV": {"r²SCAN": 0.04, "HSE06": 0.0, "DD-PBE0": 0.01, "HISS": 0.29, "HSE06, relaxed": -0.01}, "barrier_eV": {"r²SCAN": 1.21, "HSE06": 1.29, "DD-PBE0": 1.29, "HISS": 1.55, "HSE06, relaxed": 1.28}, "barrier's_range_across_methods": {"eV": 0.34, "percent_of_their_mean": 26}, "zero-point_change_eV": -0.09, "rates": {"100 °C": {"prefactor_THz": 940.0, "log10_of_the_rate_per_second": {"r²SCAN": -1.3, "HSE06": -2.4, "DD-PBE0": -2.5, "HISS": -5.9, "HSE06, relaxed": -2.3}, "range_in_decades": 4.6, "H's_rate_over_D's": 2.2}, "250 °C": {"prefactor_THz": 500.0, "log10_of_the_rate_per_second": {"r²SCAN": 3.1, "HSE06": 2.3, "DD-PBE0": 2.3, "HISS": -0.2, "HSE06, relaxed": 2.4}, "range_in_decades": 3.3, "H's_rate_over_D's": 1.7}, "400 °C": {"prefactor_THz": 390.0, "log10_of_the_rate_per_second": {"r²SCAN": 5.6, "HSE06": 4.9, "DD-PBE0": 4.9, "HISS": 3.0, "HSE06, relaxed": 5.0}, "range_in_decades": 2.5, "H's_rate_over_D's": 1.5}}}, {"hop": "H moves among the metals", "saddles_on_the_way": 2, "H_moves_Å": [3.67], "film's_change": {"furthest_move": "O by 1.71 Å", "move_over_0.5_Å": "3 O and 2 Zn", "bonds_broken": "1 In–O and 1 Zn–O", "bonds_made": "3 In–O and 2 Zn–O"}, "saddle": {"its_unstable_mode_moves_most": "H", "hydrogen": [{"nearest_O_Å": 2.247, "its_metals": "In at 1.84 Å (5 O)", "Bader_charge_e": -0.36}], "atoms_within_3.5_Å_of_the_moving_H_xyz": "H 0.00 0.00 0.00; In -0.84 -0.39 -1.59; O 1.10 1.74 0.90; O 0.23 -2.19 -0.64; Zn -2.06 0.26 1.14; O -1.85 1.48 -0.42; O -0.76 -1.21 2.03; In 0.70 0.37 2.50; In 2.14 1.09 -1.14; O 0.53 0.91 -2.50; In -0.31 2.96 -0.14; In 2.21 -2.16 0.43; O 3.01 -0.85 -0.97; In -0.85 -3.01 1.02; O -1.53 1.23 2.76", "imaginary_wavenumber_cm⁻¹": 338}, "end": {"hydrogen_is": "H on metal", "hydrogen": [{"nearest_O_Å": 2.567, "its_metals": "In at 1.89 Å (5 O), In at 2.29 Å (6 O)", "Bader_charge_e": -0.46}]}, "end_over_the_start_eV": {"r²SCAN": 1.09, "HSE06": 1.31, "DD-PBE0": 1.3, "HISS": 1.66, "HSE06, relaxed": 1.28}, "barrier_eV": {"r²SCAN": 1.88, "HSE06": 1.95, "DD-PBE0": 1.95, "HISS": 2.19, "HSE06, relaxed": 1.94}, "barrier's_range_across_methods": {"eV": 0.31, "percent_of_their_mean": 16}, "zero-point_change_eV": -0.07, "rates": {"100 °C": {"prefactor_THz": 170.0, "log10_of_the_rate_per_second": {"r²SCAN": -11.2, "HSE06": -12.1, "DD-PBE0": -12.1, "HISS": -15.3, "HSE06, relaxed": -12.0}, "range_in_decades": 4.2, "H's_rate_over_D's": 1.6}, "250 °C": {"prefactor_THz": 130.0, "log10_of_the_rate_per_second": {"r²SCAN": -4.0, "HSE06": -4.7, "DD-PBE0": -4.7, "HISS": -7.0, "HSE06, relaxed": -4.6}, "range_in_decades": 3.0, "H's_rate_over_D's": 1.4}, "400 °C": {"prefactor_THz": 110.0, "log10_of_the_rate_per_second": {"r²SCAN": 0.0, "HSE06": -0.6, "DD-PBE0": -0.6, "HISS": -2.3, "HSE06, relaxed": -0.5}, "range_in_decades": 2.3, "H's_rate_over_D's": 1.3}}}]}], "note_on_the_runs": "A run of rough relaxations has up to four, with the time of all and the steps of the longest.", "run_times": ["rough r²SCAN relaxations of a search, in our DFT code, 14 runs (174 atoms): 530 to 1,276 s each on 4 vCPUs (AMD EPYC, Intel Xeon).", "rough r²SCAN bands, with their saddles and descents, in our DFT code, 17 runs (174 atoms): 342 to 2,158 s each on 8 vCPUs (AMD EPYC, Intel Xeon).", "r²SCAN saddle search and single point, in our DFT code, 4 runs (174 atoms): 262 to 750 s each on 8 vCPUs (AMD EPYC, Intel Xeon).", "single points in HSE06, DD-PBE0, HISS, with the search for lower states, in our DFT code, 6 runs (174 atoms): 44 to 111 s each on one H100.", "HSE06 saddle search and single point, in our DFT code, 3 runs (174 atoms): 32 to 36 s each on one H100.", "r²SCAN relaxation and single point, in our DFT code, 3 runs (174 atoms): 197 to 279 s each on 8 vCPUs (AMD EPYC, Intel Xeon).", "HSE06 relaxation and single point, in our DFT code, 3 runs (174 atoms): 25 to 41 s each on one H100.", "the whole cell's rough r²SCAN force constants, by finite differences, in our DFT code, 4 runs (174 atoms): 219 to 265 s each on one H100."]}